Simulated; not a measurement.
{"subject": "Diffusion of N along the Σ17 (530)[001] symmetric tilt boundary of Mo (bcc)", "series": ["Solutes and the host's own atoms diffusing along the Σ17 (530)[001] symmetric tilt boundary of Mo (bcc), in which the moving element changes", "Diffusion of N along grain boundaries of Mo (bcc), in which the boundary changes", "Diffusion of N along the Σ17 (530)[001] symmetric tilt boundary of metals, in which the host changes"], "method": "Plane-wave PAW r²SCAN, at a cutoff of 510 eV, with no spin–orbit coupling, zero-point energy, tunnelling or entropy. The periodic cell has 144 sites and one defect, 9.5 Å from its images. Its size is fixed, as are the atoms at its second boundary, 13.2 Å away. The perfect crystal's cell has 128 sites, and meshes that are about as dense. A learned potential proposed the defect's forms and the hops between them, some of several atoms at once, within about 4.5 Å of the boundary. An optimiser of ours then relaxed on r²SCAN's forces the forms that might be lowest, and the forms and saddles of the lowest routes, aiming at 0.03 eV/Å, on 4 k-points and with a Gaussian smearing of 0.25 eV. Those runs had no spin. Hops in which atoms pass from site to site in a ring round the cell were left out. Each relaxed hop was traced from end to end, in steps that move no atom by more than about 1 Å, so a short one may have no points but its ends and its top. No frequencies were calculated. Each energy is a single point on 25 k-points, with a search for lower electronic states, extrapolated from a smearing of 0.15 eV. There the program solves a few k-points and interpolates to the rest, and the search's trials take a coarser mesh. The other methods are such single points on r²SCAN's deciding structures, on 25 k-points, scaled to their own volume of Mo: PBEsol (480 eV, lengths × 0.9932) and RPBE (480 eV, lengths × 1.008). Lengths, charges and moments are r²SCAN's. A route is a chain of hops that carries N on without end, at least partly along the named direction, and its migration barrier is its highest point over that defect's lowest form. Each activation energy counts from the lowest state in its own cell, so where the boundary binds the mover it can have a higher one than the crystal and still carry more. An activation energy adds the cost of forming that defect from the lowest state of N in the same cell, with the host's atoms taken from or given to the perfect crystal. N was made to travel only as an interstitial.", "known_errors": "In random cases without a gap, a second search, twice as hard and on another potential, changed the easiest direction's value by 0.03 eV on average (2% of the mean value), and by over 0.1 eV in 4 of 32, and the other direction's by 0.02 eV on average (1% of the mean value), and by over 0.1 eV in 3 of 32. In tests, mostly of metals' grain boundaries, a new search in a cell of about twice the area changed the easiest direction's value by 0.15 eV on average (8% of the mean value), and by over 0.1 eV in 7 of 12, and the other direction's by 0.13 eV on average (6% of the mean value), and by over 0.1 eV in 3 of 11. One ordered boundary or interface at 0 K isn't a real one, which is more disordered and has many routes.", "lab_check": "This sort missed its lab check, of activation energies in metals. Differences between guests in one metal were off by 0.41 eV, or 148% of their measured size. Differences between metals' self-diffusion were off by 0.50 eV, or 54% of their measured size. Most guests' measurements are of the triple product, which includes segregation, and were compared with the route's top over the guest in the perfect crystal. The median of three of our higher-energy boundaries stood for a polycrystal. Each was taken in its easiest direction, though a real polycrystal needs the harder ones too.", "clean_boundary": {"method": "r²SCAN", "crystal": "bcc", "sigma": 17, "disorientation_deg": 28.07, "energy_J_m2": 2.053, "excess_volume_A": 0.22, "work_of_separation_J_m2": 4.55, "roomiest_hole_radius_A": 2.0, "roomiest_hole_radius_in_the_bulk_A": 1.76, "repeat_in_coincidence_cells": 1, "found_by": "A search of 2,924 trials on interatomic potentials, ranked by the learned PET-MAD, varied the grains' slide, the boundary's number of atoms and its repeat, at the crystal's composition. r²SCAN relaxed the lowest candidates, and this is the lowest of those that ended soundly, or the simplest that ties with it."}, "in_the_perfect_crystal": [{"defect": "N on a site", "searched": {"PET-MAD": {"starts": 5, "forms": 1}, "r²SCAN": {"forms": 1}}, "forms": [{"form": "A", "N": {"neighbours_A": {"Mo": [2.03, 2.12, 2.12, 2.12, 2.12]}, "next_atom_beyond_those_A": 3.45, "Voronoi_volume_A3": 12.8, "from_the_nearest_Mo_site_A": 1.37, "Bader_charge_e": -1.41}, "over_the_lowest_form_eV": {"r²SCAN": 0.0}}], "lowest_form_over_the_lowest_state_of_N_here_eV": {"r²SCAN": 1.05, "PBEsol": 0.96, "RPBE": 0.87}}, {"defect": "N as an interstitial", "searched": {"PET-MAD": {"starts": 18, "forms": 1, "paths": 10}, "r²SCAN": {"forms": 1, "paths": 1}}, "forms": [{"form": "A", "N": {"neighbours_A": {"Mo": [1.93, 1.93, 2.19, 2.19, 2.19, 2.19]}, "next_atom_beyond_those_A": 3.54, "Voronoi_volume_A3": 9.2, "Bader_charge_e": -1.54}, "over_the_lowest_form_eV": {"r²SCAN": 0.0}}], "lowest_form_over_the_lowest_state_of_N_here_eV": {"r²SCAN": 0.0, "PBEsol": 0.0, "RPBE": 0.0}, "main_hops": [{"hop": 1, "between_forms": ["A", "A"], "atoms_that_move_A": [["N", 1.57]], "N_at_the_top": {"neighbours_A": {"Mo": [1.95, 1.95, 1.95, 1.95]}, "next_atom_beyond_those_A": 2.87, "Voronoi_volume_A3": 10.0, "Bader_charge_e": -1.44}, "top_over_its_two_ends_eV": {"r²SCAN": [0.79, 0.79]}, "top_over_the_lowest_form_eV": {"r²SCAN": 0.79}}], "lowest_route_in_any_direction": {"hops_in_a_repeat": 2, "repeat_A": 3.15, "highest_hop": 1, "migration_barrier_eV": {"r²SCAN": 0.79, "PBEsol": 0.79, "RPBE": 0.68}}}], "at_the_boundary": [{"defect": "N on a site", "searched": {"PET-MAD": {"starts": 24, "forms": 10}, "r²SCAN": {"forms": 2}}, "forms": [{"form": "A", "N": {"height_A": 1.06, "neighbours_A": {"Mo": [2.04, 2.07, 2.07, 2.09, 2.09]}, "next_atom_beyond_those_A": 3.16, "Voronoi_volume_A3": 11.1, "from_the_nearest_Mo_site_A": 1.47, "Bader_charge_e": -1.44}, "over_the_lowest_form_eV": {"r²SCAN": 0.0}}], "lowest_form_over_the_lowest_state_of_N_here_eV": {"r²SCAN": 1.19, "PBEsol": 1.21, "RPBE": 1.06}}, {"defect": "N as an interstitial", "searched": {"PET-MAD": {"starts": 118, "forms": 28, "paths": 514}, "r²SCAN": {"forms": 7, "paths": 4, "further_tops_looked_at": 16}}, "forms": [{"form": "A", "N": {"height_A": 1.63, "neighbours_A": {"Mo": [2.02, 2.06, 2.1, 2.11, 2.21, 2.23]}, "next_atom_beyond_those_A": 3.39, "Voronoi_volume_A3": 9.9, "Bader_charge_e": -1.53}, "over_the_lowest_form_eV": {"r²SCAN": 0.0}}, {"form": "B", "N": {"height_A": 0.94, "neighbours_A": {"Mo": [2.07, 2.08, 2.11, 2.12, 2.22, 2.33]}, "next_atom_beyond_those_A": 2.97, "Voronoi_volume_A3": 10.2, "Bader_charge_e": -1.5}, "over_the_lowest_form_eV": {"r²SCAN": 0.07}}, {"form": "C", "N": {"height_A": 0.46, "neighbours_A": {"Mo": [2.07, 2.09, 2.14, 2.15, 2.3, 2.38]}, "next_atom_beyond_those_A": 2.68, "Voronoi_volume_A3": 10.2, "Bader_charge_e": -1.47}, "over_the_lowest_form_eV": {"r²SCAN": 0.08}}, {"form": "D", "N": {"height_A": 0.29, "neighbours_A": {"Mo": [2.05, 2.07, 2.16, 2.21, 2.28, 2.39, 2.62]}, "next_atom_beyond_those_A": 3.1, "Voronoi_volume_A3": 10.3, "Bader_charge_e": -1.48}, "over_the_lowest_form_eV": {"r²SCAN": 0.09}}, {"form": "E", "N": {"height_A": 1.12, "neighbours_A": {"Mo": [2.0, 2.04, 2.05, 2.08, 2.18]}, "next_atom_beyond_those_A": 3.18, "Voronoi_volume_A3": 11.1, "Bader_charge_e": -1.45}, "over_the_lowest_form_eV": {"r²SCAN": 0.34}}, {"form": "F", "N": {"height_A": 0.53, "neighbours_A": {"Mo": [1.93, 1.93, 2.08, 2.11, 2.12]}, "next_atom_beyond_those_A": 3.17, "Voronoi_volume_A3": 10.5, "Bader_charge_e": -1.46}, "over_the_lowest_form_eV": {"r²SCAN": 1.13}}], "lowest_form_over_the_lowest_state_of_N_here_eV": {"r²SCAN": 0.0, "PBEsol": 0.0, "RPBE": 0.0}, "main_hops": [{"hop": 1, "between_forms": ["C", "E"], "atoms_that_move_A": [["N", 2.03]], "N_at_the_top": {"height_A": 0.52, "neighbours_A": {"Mo": [1.96, 1.99, 2.15, 2.34]}, "next_atom_beyond_those_A": 2.54, "Voronoi_volume_A3": 11.5, "Bader_charge_e": -1.43}, "top_over_its_two_ends_eV": {"r²SCAN": [0.77, 0.5]}, "top_over_the_lowest_form_eV": {"r²SCAN": 0.84}}, {"hop": 2, "between_forms": ["A", "E"], "atoms_that_move_A": [["N", 1.86]], "N_at_the_top": {"height_A": 1.34, "neighbours_A": {"Mo": [1.97, 2.0, 2.0, 2.12, 2.49]}, "next_atom_beyond_those_A": 3.1, "Voronoi_volume_A3": 11.2, "Bader_charge_e": -1.42}, "top_over_its_two_ends_eV": {"r²SCAN": [0.96, 0.62]}, "top_over_the_lowest_form_eV": {"r²SCAN": 0.96}}, {"hop": 3, "between_forms": ["A", "F"], "atoms_that_move_A": [["N", 1.45]], "N_at_the_top": {"height_A": 0.75, "neighbours_A": {"Mo": [1.95, 1.96, 1.99, 2.12, 2.39]}, "next_atom_beyond_those_A": 2.9, "Voronoi_volume_A3": 10.8, "Bader_charge_e": -1.44}, "top_over_its_two_ends_eV": {"r²SCAN": [1.25, 0.13]}, "top_over_the_lowest_form_eV": {"r²SCAN": 1.25}}, {"hop": 4, "between_forms": ["F", "C"], "atoms_that_move_A": [["N", 1.5]], "N_at_the_top": {"height_A": 0.46, "neighbours_A": {"Mo": [1.95, 1.97, 2.09, 2.12, 2.46, 2.52]}, "next_atom_beyond_those_A": 2.97, "Voronoi_volume_A3": 10.5, "Bader_charge_e": -1.45}, "top_over_its_two_ends_eV": {"r²SCAN": [0.19, 1.24]}, "top_over_the_lowest_form_eV": {"r²SCAN": 1.31}}], "lowest_route_along_[001]": {"hops_in_a_repeat": 8, "repeat_A": {"[001]": 4.73, "[3-50]": 9.19}, "highest_hop": 4, "migration_barrier_eV": {"r²SCAN": 1.31, "PBEsol": 1.31, "RPBE": 1.19}}, "lowest_route_along_[3-50]": {"hops_in_a_repeat": 8, "repeat_A": {"[001]": 4.73, "[3-50]": 9.19}, "highest_hop": 4, "migration_barrier_eV": {"r²SCAN": 1.31, "PBEsol": 1.31, "RPBE": 1.19}}}], "result": {"in the perfect crystal": {"carried_in_r²SCAN_by": "N as an interstitial", "activation_energy_eV": {"r²SCAN": 0.79, "PBEsol": 0.79, "RPBE": 0.68}}, "along [001]": {"carried_in_r²SCAN_by": "N as an interstitial", "activation_energy_eV": {"r²SCAN": 1.31, "PBEsol": 1.31, "RPBE": 1.19}}, "along [3-50]": {"carried_in_r²SCAN_by": "N as an interstitial", "activation_energy_eV": {"r²SCAN": 1.31, "PBEsol": 1.31, "RPBE": 1.19}}, "segregation_energy_eV_negative_if_bound": {"r²SCAN": -1.95, "PBEsol": -1.89, "RPBE": -1.78}, "easiest_top_over_the_lowest_state_in_the_perfect_crystal_eV": {"r²SCAN": -0.64, "PBEsol": -0.58, "RPBE": -0.59}, "easiest_direction_less_the_perfect_crystal_eV": {"r²SCAN": 0.52, "PBEsol": 0.52, "RPBE": 0.51}, "agreement": "The methods agree on the sign. In r²SCAN, PBEsol and RPBE the activation energy is higher along the boundary. They span 0.01 eV, or 2% of the largest.", "with_the_segregation_energy_counted": {"about": "That difference plus the segregation energy is the change in the activation energy of the flux of N, while it's dilute and in equilibrium with the perfect crystal. A strongly bound one soon fills its sites, and then gains less.", "easiest_direction_less_the_perfect_crystal_eV": {"r²SCAN": -1.43, "PBEsol": -1.38, "RPBE": -1.28}, "agreement": "The methods agree on the sign. In r²SCAN, PBEsol and RPBE that flux has a lower activation energy along the boundary. They span 0.15 eV, or 10% of the largest."}, "log10_rates": {"about": "The common logarithm of (kT/h) exp(−E/kT), per second, with that activation energy as E. The prefactor is assumed, and entropies and correlation are left out, so it may be off by a few powers of ten.", "at_100_C": {"easiest direction": {"r²SCAN": -4.8, "PBEsol": -4.8, "RPBE": -3.2, "spread": 1.6}, "perfect crystal": {"r²SCAN": 2.2, "PBEsol": 2.2, "RPBE": 3.7, "spread": 1.5}}, "at_400_C": {"easiest direction": {"r²SCAN": 3.3, "PBEsol": 3.3, "RPBE": 4.2, "spread": 0.9}, "perfect crystal": {"r²SCAN": 7.2, "PBEsol": 7.2, "RPBE": 8.1, "spread": 0.9}}}}, "structures": {"of": "N as an interstitial, at the boundary, relaxed in r²SCAN", "cell_A": [[9.4523, 0.0, 0.0], [4.7262, 9.186, 0.0], [0.0, 0.0, 26.3686]], "boundary_at_z_A": 13.18, "symbols": "Mo Mo Mo Mo Mo Mo Mo Mo Mo Mo Mo Mo Mo Mo Mo Mo Mo Mo Mo Mo Mo Mo Mo Mo Mo Mo Mo Mo Mo Mo Mo Mo Mo Mo Mo Mo Mo Mo Mo Mo Mo Mo Mo Mo Mo Mo Mo Mo Mo Mo Mo Mo Mo Mo Mo Mo Mo Mo Mo Mo Mo Mo Mo Mo Mo Mo Mo Mo Mo Mo Mo Mo Mo Mo Mo Mo Mo Mo Mo Mo Mo Mo Mo Mo Mo Mo Mo Mo Mo Mo Mo Mo Mo Mo Mo Mo Mo Mo Mo Mo Mo Mo Mo Mo Mo Mo Mo Mo Mo Mo Mo Mo Mo Mo Mo Mo Mo Mo Mo Mo Mo Mo Mo Mo Mo Mo Mo Mo Mo Mo Mo Mo Mo Mo Mo Mo Mo Mo Mo Mo Mo Mo Mo Mo N", "lowest_form_A": [[0.13, 4.9, 0.52], [1.66, 7.1, 0.65], [2.12, 0.15, 1.61], [0.5, 2.29, 1.95], [-0.29, 6.89, 24.42], [1.33, 4.75, 24.76], [2.45, 2.51, 25.72], [0.92, 0.31, 25.84], [3.28, 4.9, 0.52], [4.81, 7.1, 0.65], [5.27, 0.15, 1.61], [3.65, 2.29, 1.95], [2.86, 6.89, 24.42], [4.48, 4.75, 24.76], [5.6, 2.51, 25.72], [4.07, 0.31, 25.84], [6.44, 4.9, 0.52], [7.96, 7.1, 0.65], [8.42, 0.15, 1.61], [6.8, 2.29, 1.95], [6.01, 6.89, 24.42], [7.63, 4.75, 24.76], [8.75, 2.51, 25.72], [7.22, 0.31, 25.84], [1.9, 4.45, 2.58], [0.34, 6.64, 3.04], [-1.15, 8.76, 3.64], [2.0, 1.78, 4.17], [0.39, 3.93, 4.69], [1.96, 6.09, 5.23], [0.4, 8.25, 5.78], [0.4, 1.23, 6.3], [1.97, 3.39, 6.85], [0.4, 5.56, 7.38], [-1.16, 7.7, 7.94], [2.0, 0.69, 8.46], [0.38, 2.86, 8.97], [1.95, 5.03, 9.54], [0.45, 7.14, 10.14], [0.46, 0.32, 10.49], [1.88, 2.33, 11.25], [0.25, 4.43, 11.58], [-0.84, 6.64, 12.59], [0.64, 8.87, 12.65], [1.43, 4.26, 13.72], [-0.12, 2.06, 13.86], [-0.54, 9.01, 14.8], [1.07, 6.87, 15.13], [-0.34, 4.72, 15.77], [1.23, 2.53, 16.24], [2.72, 0.41, 16.84], [-0.42, 7.39, 17.38], [1.18, 5.25, 17.9], [-0.39, 3.09, 18.43], [1.17, 0.93, 18.99], [1.17, 7.96, 19.51], [-0.4, 5.79, 20.07], [1.18, 3.63, 20.59], [2.75, 1.48, 21.14], [-0.4, 8.51, 21.68], [1.2, 6.36, 22.2], [-0.36, 4.16, 22.73], [1.12, 2.04, 23.34], [1.11, 9.03, 23.79], [5.05, 4.45, 2.58], [3.49, 6.64, 3.04], [2.0, 8.76, 3.64], [5.14, 1.78, 4.17], [3.54, 3.93, 4.7], [5.12, 6.09, 5.23], [3.55, 8.24, 5.78], [3.56, 1.22, 6.3], [5.12, 3.38, 6.85], [3.55, 5.56, 7.39], [1.99, 7.7, 7.95], [5.13, 0.68, 8.48], [3.52, 2.82, 9.0], [5.09, 4.97, 9.5], [3.65, 7.13, 10.18], [3.62, 0.15, 10.61], [5.01, 2.29, 11.23], [3.39, 4.46, 11.59], [2.18, 6.67, 12.49], [3.81, 8.84, 12.62], [4.56, 4.16, 13.74], [3.03, 2.01, 13.84], [2.61, 8.99, 14.79], [4.21, 6.88, 15.19], [2.81, 4.71, 15.79], [4.38, 2.51, 16.26], [5.88, 0.4, 16.84], [2.73, 7.39, 17.38], [4.33, 5.24, 17.9], [2.76, 3.08, 18.44], [4.32, 0.93, 18.99], [4.32, 7.96, 19.51], [2.76, 5.8, 20.07], [4.33, 3.63, 20.59], [5.9, 1.48, 21.14], [2.75, 8.51, 21.68], [4.36, 6.36, 22.2], [2.79, 4.16, 22.73], [4.27, 2.04, 23.34], [4.26, 9.03, 23.79], [8.2, 4.45, 2.58], [6.64, 6.65, 3.04], [5.15, 8.76, 3.64], [8.29, 1.78, 4.17], [6.69, 3.93, 4.69], [8.27, 6.09, 5.23], [6.7, 8.24, 5.78], [6.7, 1.22, 6.3], [8.27, 3.39, 6.86], [6.7, 5.56, 7.39], [5.14, 7.71, 7.94], [8.27, 0.69, 8.46], [6.68, 2.82, 8.99], [8.25, 5.02, 9.54], [6.71, 7.12, 10.17], [6.77, 0.15, 10.59], [8.16, 2.3, 11.24], [6.55, 4.4, 11.55], [5.63, 6.4, 13.03], [6.9, 8.81, 12.63], [7.72, 4.24, 13.71], [6.21, 2.04, 13.83], [5.77, 9.04, 14.81], [7.39, 6.88, 15.17], [5.96, 4.71, 15.78], [7.53, 2.53, 16.24], [9.02, 0.41, 16.84], [5.88, 7.39, 17.37], [7.48, 5.25, 17.9], [5.91, 3.09, 18.44], [7.48, 0.93, 18.98], [7.48, 7.96, 19.51], [5.91, 5.8, 20.06], [7.48, 3.63, 20.59], [9.05, 1.48, 21.14], [5.9, 8.51, 21.68], [7.51, 6.36, 22.2], [5.94, 4.16, 22.73], [7.42, 2.04, 23.34], [7.41, 9.03, 23.79], [0.54, -1.44, 11.56]], "top_of_the_easiest_route_A": [[0.13, 4.9, 0.52], [1.66, 7.1, 0.65], [2.12, 0.15, 1.61], [0.5, 2.29, 1.95], [-0.29, 6.89, 24.42], [1.33, 4.75, 24.76], [2.45, 2.51, 25.72], [0.92, 0.31, 25.84], [3.28, 4.9, 0.52], [4.81, 7.1, 0.65], [5.27, 0.15, 1.61], [3.65, 2.29, 1.95], [2.86, 6.89, 24.42], [4.48, 4.75, 24.76], [5.6, 2.51, 25.72], [4.07, 0.31, 25.84], [6.44, 4.9, 0.52], [7.96, 7.1, 0.65], [8.42, 0.15, 1.61], [6.8, 2.29, 1.95], [6.01, 6.89, 24.42], [7.63, 4.75, 24.76], [8.75, 2.51, 25.72], [7.22, 0.31, 25.84], [1.89, 4.44, 2.58], [0.33, 6.64, 3.04], [-1.16, 8.75, 3.64], [1.99, 1.77, 4.17], [0.39, 3.92, 4.69], [1.96, 6.07, 5.22], [0.39, 8.23, 5.78], [0.39, 1.21, 6.3], [1.96, 3.37, 6.86], [0.38, 5.53, 7.39], [-1.18, 7.69, 7.95], [1.98, 0.66, 8.46], [0.37, 2.82, 9.01], [1.93, 5.0, 9.53], [0.47, 7.13, 10.13], [0.42, 0.13, 10.51], [1.83, 2.29, 11.21], [0.22, 4.45, 11.59], [-0.9, 6.72, 12.55], [1.02, 8.78, 12.68], [1.43, 4.26, 13.73], [-0.1, 2.11, 13.87], [-0.5, 9.02, 14.77], [1.1, 6.89, 15.14], [-0.32, 4.76, 15.78], [1.24, 2.56, 16.25], [2.75, 0.43, 16.83], [-0.4, 7.42, 17.36], [1.2, 5.27, 17.9], [-0.38, 3.12, 18.44], [1.19, 0.96, 18.99], [1.18, 7.98, 19.51], [-0.38, 5.82, 20.06], [1.19, 3.65, 20.59], [2.76, 1.5, 21.14], [-0.39, 8.52, 21.68], [1.21, 6.37, 22.2], [-0.36, 4.17, 22.73], [1.13, 2.05, 23.34], [1.12, 9.04, 23.79], [5.04, 4.44, 2.58], [3.48, 6.64, 3.04], [1.99, 8.76, 3.64], [5.14, 1.77, 4.17], [3.54, 3.92, 4.69], [5.11, 6.07, 5.22], [3.54, 8.22, 5.78], [3.54, 1.2, 6.31], [5.11, 3.37, 6.86], [3.54, 5.52, 7.39], [1.97, 7.67, 7.91], [5.11, 0.66, 8.46], [3.52, 2.78, 9.01], [5.09, 4.99, 9.54], [3.61, 7.11, 10.13], [3.62, 0.11, 10.62], [5.03, 2.27, 11.25], [3.39, 4.39, 11.56], [2.32, 6.59, 12.51], [3.82, 8.9, 12.64], [4.57, 4.23, 13.72], [3.02, 2.08, 13.89], [2.67, 9.06, 14.82], [4.23, 6.89, 15.15], [2.83, 4.75, 15.78], [4.39, 2.54, 16.24], [5.89, 0.43, 16.84], [2.74, 7.42, 17.38], [4.34, 5.27, 17.9], [2.77, 3.11, 18.43], [4.34, 0.96, 18.98], [4.33, 7.98, 19.52], [2.77, 5.81, 20.07], [4.34, 3.65, 20.59], [5.91, 1.5, 21.14], [2.76, 8.52, 21.68], [4.36, 6.37, 22.2], [2.79, 4.17, 22.73], [4.28, 2.05, 23.34], [4.27, 9.04, 23.79], [8.2, 4.44, 2.58], [6.63, 6.64, 3.04], [5.14, 8.75, 3.64], [8.29, 1.77, 4.17], [6.69, 3.92, 4.7], [8.26, 6.08, 5.23], [6.7, 8.23, 5.78], [6.69, 1.21, 6.3], [8.26, 3.38, 6.86], [6.68, 5.53, 7.39], [5.12, 7.67, 7.92], [8.27, 0.67, 8.44], [6.66, 2.81, 9.0], [8.24, 5.01, 9.54], [6.74, 7.12, 10.15], [6.78, 0.12, 10.5], [8.14, 2.28, 11.26], [6.55, 4.41, 11.57], [5.44, 6.57, 12.68], [6.63, 8.87, 12.61], [7.75, 4.34, 13.71], [6.22, 2.14, 13.93], [5.74, 9.05, 14.86], [7.38, 6.91, 15.15], [5.97, 4.76, 15.77], [7.54, 2.58, 16.24], [9.04, 0.44, 16.87], [5.9, 7.42, 17.39], [7.5, 5.28, 17.89], [5.92, 3.11, 18.43], [7.49, 0.96, 18.99], [7.49, 7.98, 19.51], [5.92, 5.82, 20.07], [7.49, 3.65, 20.59], [9.06, 1.49, 21.14], [5.91, 8.52, 21.68], [7.51, 6.37, 22.2], [5.94, 4.17, 22.73], [7.43, 2.05, 23.34], [7.42, 9.04, 23.79], [8.55, 9.18, 12.73]]}, "run_times": ["search for forms and paths on the learned potential PET-MAD, 13 runs (128 to 145 atoms): 2 to 1,587 s each on 8 vCPUs (AMD EPYC, Intel Xeon).", "search for forms and paths on the learned potential PET-MAD (145 atoms): 1,688 s on 16 vCPUs (Intel Xeon).", "r²SCAN relaxations of forms, paths and saddles in the DFT code, 19 runs (144 to 145 atoms): 151 to 3,511 s each on 16 vCPUs (AMD EPYC, Intel Xeon).", "r²SCAN single point, with a search for lower electronic states, in the DFT code, 15 runs (128 to 145 atoms): 36 to 71 s each on one H100.", "PBEsol stresses of the perfect crystal, for its lattice, in the DFT code (1 atoms): 5 s on 16 vCPUs (AMD EPYC).", "PBEsol single point, with a search for lower electronic states, in the DFT code, 7 runs (128 to 145 atoms): 28 to 46 s each on one H100.", "RPBE stresses of the perfect crystal, for its lattice, in the DFT code (1 atoms): 4 s on 16 vCPUs (AMD EPYC).", "RPBE single point, with a search for lower electronic states, in the DFT code, 7 runs (128 to 145 atoms): 18 to 32 s each on one H100.", "r²SCAN relaxations of forms, paths and saddles in the DFT code, 3 runs (128 to 129 atoms): 866 to 1,011 s each on 8 vCPUs (Intel Xeon).", "r²SCAN single point, with a search for lower electronic states, in the DFT code (128 atoms): 387 s on 16 vCPUs (AMD EPYC).", "PBEsol single point, with a search for lower electronic states, in the DFT code (128 atoms): 217 s on 16 vCPUs (AMD EPYC).", "RPBE single point, with a search for lower electronic states, in the DFT code (128 atoms): 160 s on 16 vCPUs (AMD EPYC)."]}